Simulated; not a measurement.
{"series": "Mo clusters on Al(111)", "what_changes": "the number of atoms", "about": "These values are gathered from the members' own records, and the series may have further members that aren't given here. A pair of members is compared in the methods that have both. The methods disagree on it if two put it in opposite orders, each by more than any stated margin, and it's otherwise too close to tell if one is within that margin. Signs are counted likewise. A percentage is null where the mean size is within the margin. Agreement between methods doesn't show that they're right.", "quantities": [{"quantity": "binding of the last atom, against a lone adatom, in eV", "methods_and_checks": ["Slab DFT in our DFT code, on the lowest flat and heaped clusters that a search with learned potentials and DFT found. Each semilocal method relaxed those, and any hybrid's or VASP's values are single points. A positive binding is a gain. One that breaks or much stretches a bond of the slab counts as reacted, and is used only where no other was found, or where most clusters react. A cluster is heaped if an atom sits on top of others, or stands over 1.2 Å above one and clearly further from the slab, so an upright one counts. Any other is called flat, and can be tilted, puckered or even three-dimensional. Either may be a saddle. This method missed our own marks against measurements. In r²SCAN+rVV10, dimers' binding on metals had a median error of 47% (0.09 eV; always guessing the measured median gives 34%), too strong in 6 of 14, with the right sign in 10 of 11 changes over 0.1 eV. Lone atoms' binding, nearly all on metals, had a median error of 26% (0.53 eV; always guessing the measured median gives 15%), too strong in 21 of 26, with the right sign in 48 of 62 changes over 0.1 eV. Whether the flat cluster of six is the lower gave the observed wetting in 50 of 59 pairs, and wrongly said 'wets' in 9 and 'does not wet' in 0, while guessing that metals alone are wetted gets 50. No nitride, silica or passivated face was among these. The search can miss a form's lowest cluster, and the slab, its mesh or a sheet's cell can be too small. A search of twice the effort from another seed, on 25 random pairs whose surface mostly stays intact, ended over 0.1 eV lower for 8 of 129 structures and as much higher for 1 (by at most 1.2 eV, or 11% of that one's binding against free atoms). It found 6 forms that the first hadn't, and missed 3. With a denser mesh (and a metal one layer thicker) or a wider sheet, the binding per atom of 12 clusters of four against free atoms moved by at most 0.09 eV (2%). Heaped less flat moved by at most 0.11 eV (10% of its mean size), but for one case whose new search missed the lowest heap, by 2.0 eV."], "members": [{"member": "2 atoms", "note": "Its own record lists doubts.", "r²SCAN+rVV10": 1.74, "RPBE": 1.81, "PBEsol": 2.07}, {"member": "3 atoms", "note": "A reacted structure lies 2.2 eV lower in r²SCAN+rVV10. Its own record lists doubts.", "r²SCAN+rVV10": 1.95, "RPBE": 1.86, "PBEsol": 2.13}, {"member": "4 atoms", "note": "A reacted structure lies 3.4 eV lower in r²SCAN+rVV10. Its own record lists doubts.", "r²SCAN+rVV10": 1.7, "RPBE": 1.58, "PBEsol": 1.82}, {"member": "5 atoms", "note": "A reacted structure lies 2.4 eV lower in r²SCAN+rVV10. Its own record lists doubts.", "r²SCAN+rVV10": 1.79, "RPBE": 1.69, "PBEsol": 1.97}, {"member": "6 atoms", "note": "A reacted structure lies 6.1 eV lower in r²SCAN+rVV10. Its own record lists doubts.", "r²SCAN+rVV10": 2.26, "RPBE": 2.24, "PBEsol": 2.49}], "agreement": {"margin": 0.05, "all methods": {"on_each_member's_sign": {"agree": 5, "disagree": 0}, "on_each_pair's_order": {"agree": 7, "disagree": 0, "too_close_to_tell": 3}}, "RPBE against r²SCAN+rVV10": {"on_each_member's_sign": {"agree": 5, "disagree": 0}, "on_each_pair's_order": {"agree": 7, "disagree": 0, "too_close_to_tell": 3}, "mean_difference": -0.052, "mean_absolute_difference_as_percent_of_the_mean_size": 4.2, "mean_absolute_difference_in_changes_between_members_as_percent_of_their_mean_size": 34.6}, "PBEsol against r²SCAN+rVV10": {"on_each_member's_sign": {"agree": 5, "disagree": 0}, "on_each_pair's_order": {"agree": 8, "disagree": 0, "too_close_to_tell": 2}, "mean_difference": 0.208, "mean_absolute_difference_as_percent_of_the_mean_size": 11.0, "mean_absolute_difference_in_changes_between_members_as_percent_of_their_mean_size": 35.3}}}, {"quantity": "energy per atom over the bulk metal, in eV", "methods_and_checks": ["Slab DFT in our DFT code, on the lowest flat and heaped clusters that a search with learned potentials and DFT found. Each semilocal method relaxed those, and any hybrid's or VASP's values are single points. A positive binding is a gain. One that breaks or much stretches a bond of the slab counts as reacted, and is used only where no other was found, or where most clusters react. A cluster is heaped if an atom sits on top of others, or stands over 1.2 Å above one and clearly further from the slab, so an upright one counts. Any other is called flat, and can be tilted, puckered or even three-dimensional. Either may be a saddle. This method missed our own marks against measurements. In r²SCAN+rVV10, dimers' binding on metals had a median error of 47% (0.09 eV; always guessing the measured median gives 34%), too strong in 6 of 14, with the right sign in 10 of 11 changes over 0.1 eV. Lone atoms' binding, nearly all on metals, had a median error of 26% (0.53 eV; always guessing the measured median gives 15%), too strong in 21 of 26, with the right sign in 48 of 62 changes over 0.1 eV. Whether the flat cluster of six is the lower gave the observed wetting in 50 of 59 pairs, and wrongly said 'wets' in 9 and 'does not wet' in 0, while guessing that metals alone are wetted gets 50. No nitride, silica or passivated face was among these. The search can miss a form's lowest cluster, and the slab, its mesh or a sheet's cell can be too small. A search of twice the effort from another seed, on 25 random pairs whose surface mostly stays intact, ended over 0.1 eV lower for 8 of 129 structures and as much higher for 1 (by at most 1.2 eV, or 11% of that one's binding against free atoms). It found 6 forms that the first hadn't, and missed 3. With a denser mesh (and a metal one layer thicker) or a wider sheet, the binding per atom of 12 clusters of four against free atoms moved by at most 0.09 eV (2%). Heaped less flat moved by at most 0.11 eV (10% of its mean size), but for one case whose new search missed the lowest heap, by 2.0 eV."], "members": [{"member": "2 atoms", "note": "Its own record lists doubts.", "r²SCAN+rVV10": 2.53, "RPBE": 2.09, "PBEsol": 2.43}, {"member": "3 atoms", "note": "A reacted structure lies 2.2 eV lower in r²SCAN+rVV10. Its own record lists doubts.", "r²SCAN+rVV10": 2.17, "RPBE": 1.78, "PBEsol": 2.07}, {"member": "4 atoms", "note": "A reacted structure lies 3.4 eV lower in r²SCAN+rVV10. Its own record lists doubts.", "r²SCAN+rVV10": 2.05, "RPBE": 1.69, "PBEsol": 1.96}, {"member": "5 atoms", "note": "A reacted structure lies 2.4 eV lower in r²SCAN+rVV10. Its own record lists doubts.", "r²SCAN+rVV10": 1.96, "RPBE": 1.61, "PBEsol": 1.87}, {"member": "6 atoms", "note": "A reacted structure lies 6.1 eV lower in r²SCAN+rVV10. Its own record lists doubts.", "r²SCAN+rVV10": 1.82, "RPBE": 1.47, "PBEsol": 1.72}], "agreement": {"margin": 0.04, "all methods": {"on_each_member's_sign": {"agree": 5, "disagree": 0}, "on_each_pair's_order": {"agree": 10, "disagree": 0}}, "RPBE against r²SCAN+rVV10": {"on_each_member's_sign": {"agree": 5, "disagree": 0}, "on_each_pair's_order": {"agree": 10, "disagree": 0}, "mean_difference": -0.378, "mean_absolute_difference_as_percent_of_the_mean_size": 17.9, "mean_absolute_difference_in_changes_between_members_as_percent_of_their_mean_size": 13.5}, "PBEsol against r²SCAN+rVV10": {"on_each_member's_sign": {"agree": 5, "disagree": 0}, "on_each_pair's_order": {"agree": 10, "disagree": 0}, "mean_difference": -0.096, "mean_absolute_difference_as_percent_of_the_mean_size": 4.6, "mean_absolute_difference_in_changes_between_members_as_percent_of_their_mean_size": 1.8}}}, {"quantity": "heaped less flat, for the whole cluster (positive if flat is lower), in eV", "methods_and_checks": ["Slab DFT in our DFT code, on the lowest flat and heaped clusters that a search with learned potentials and DFT found. Each semilocal method relaxed those, and any hybrid's or VASP's values are single points. A positive binding is a gain. One that breaks or much stretches a bond of the slab counts as reacted, and is used only where no other was found, or where most clusters react. A cluster is heaped if an atom sits on top of others, or stands over 1.2 Å above one and clearly further from the slab, so an upright one counts. Any other is called flat, and can be tilted, puckered or even three-dimensional. Either may be a saddle. This method missed our own marks against measurements. In r²SCAN+rVV10, dimers' binding on metals had a median error of 47% (0.09 eV; always guessing the measured median gives 34%), too strong in 6 of 14, with the right sign in 10 of 11 changes over 0.1 eV. Lone atoms' binding, nearly all on metals, had a median error of 26% (0.53 eV; always guessing the measured median gives 15%), too strong in 21 of 26, with the right sign in 48 of 62 changes over 0.1 eV. Whether the flat cluster of six is the lower gave the observed wetting in 50 of 59 pairs, and wrongly said 'wets' in 9 and 'does not wet' in 0, while guessing that metals alone are wetted gets 50. No nitride, silica or passivated face was among these. The search can miss a form's lowest cluster, and the slab, its mesh or a sheet's cell can be too small. A search of twice the effort from another seed, on 25 random pairs whose surface mostly stays intact, ended over 0.1 eV lower for 8 of 129 structures and as much higher for 1 (by at most 1.2 eV, or 11% of that one's binding against free atoms). It found 6 forms that the first hadn't, and missed 3. With a denser mesh (and a metal one layer thicker) or a wider sheet, the binding per atom of 12 clusters of four against free atoms moved by at most 0.09 eV (2%). Heaped less flat moved by at most 0.11 eV (10% of its mean size), but for one case whose new search missed the lowest heap, by 2.0 eV."], "members": [{"member": "5 atoms", "note": "A reacted structure lies 2.4 eV lower in r²SCAN+rVV10. Its own record lists doubts.", "r²SCAN+rVV10": 0.11, "PBEsol": 0.02}, {"member": "6 atoms", "note": "A reacted structure lies 6.1 eV lower in r²SCAN+rVV10. Its own record lists doubts.", "r²SCAN+rVV10": -0.39, "RPBE": -0.56, "PBEsol": -0.51}], "agreement": {"margin": 0.05, "all methods": {"on_each_member's_sign": {"agree": 1, "disagree": 0, "too_close_to_tell": 1}, "on_each_pair's_order": {"agree": 1, "disagree": 0}}, "PBEsol against r²SCAN+rVV10": {"on_each_member's_sign": {"agree": 1, "disagree": 0, "too_close_to_tell": 1}, "on_each_pair's_order": {"agree": 1, "disagree": 0}, "mean_difference": -0.105, "mean_absolute_difference_as_percent_of_the_mean_size": 42.0, "mean_absolute_difference_in_changes_between_members_as_percent_of_their_mean_size": 6.0}}}]}